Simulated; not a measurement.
{"film": "amorphous Ga–Zn oxide (Ga:Zn = 5:1)", "defect": "one Cl in place of an O", "series": "Cl atoms in place of O in amorphous Ga–Zn oxide (Ga:Zn = 5:1), from site to site", "method": "Plane-wave PAW DFT in our DFT code, at the one k-point (¼, ¼, ¼) and at the film's own fixed lattice. r²SCAN found the structures, with the middle of a smooth cutoff at 330 eV in the searches and then at 540 eV. HSE06, DD-PBE0 and HISS are single points at those structures, at 510 eV. DD-PBE0 has 1/ε∞ = 0.309 of exact exchange, by the film's calculated ε∞, and HISS is a double range-separated hybrid. An even number of electrons was relaxed without spin, and then tested for a lower magnetic state in r²SCAN, but not in the hybrids. \"HSE06, relaxed\" is no single point, but has each structure converged again in HSE06. At each charge DFT relaxed starting structures about the site. Where a first round of those gave a form of the wanted sort, with an even number of electrons, a learned potential proposed more. The lowest form of that sort was taken, which needn't be the lowest in the cell. Where hops were searched, it then settled, step by step, into any lower minimum that it reaches with its charge kept, either over less than 0.2 eV or, if that minimum is no hop away, by a way no higher than its lowest hop. The film wasn't annealed about it. At +1 it's the ion Cl⁻ at the chosen O's site, or within 2.5 Å of it. At −1, r²SCAN searched for a form that traps two further electrons on metals, of which one lies within 4.2 Å of that site or of the ion. Where there is none, or the level (+1/−1) lies over the conduction edge, it's a shallow donor as far as this search shows, and any such trap is at most metastable. Its starts had the ion at or beside its site, so that form and level are for an ion that has had no time to diffuse away. Parting into a neutral vacancy and a distant ion is often lower, and is estimated apart, where both were calculated. That adds the vacancy's formation energy to that of the added ion that is its cell's lowest in r²SCAN, with no interaction or barrier. Charge 0 wasn't searched, since all three traps of one electron that we tested gave it to the band in a larger cell. A hop moves the defect by over 1.5 Å, or changes which anions are bonded to each other. It keeps its charge all the way, and in r²SCAN has a barrier back of at least 0.15 eV. Ways on which the charge leaves for a band weren't aimed at, and don't count. A move of under 2.5 Å counts only if the ion both loses a metal and gains one. Changing places with an O was hardly searched. A hop may only cross the void that it's in, and leaving that can take several times as much, so the lowest doesn't show how mobile it is. Its hops were aimed at places between the film's atoms. Most leave its own site vacant, though an O may move in. Those by way of a second vacancy, which may be far lower, weren't searched. A hop's barrier is r²SCAN's highest saddle over the start, with no zero-point energy or correction for images. Where it has several, those within 0.1 eV of that one were tested too, and some lower ones, as where its prefactor is large. Its rate adds the waiting time over any of them that lengthens the wait by a quarter or more in some method. An untested one may still be the slowest. A rate is along that one way, and counts no time in any minimum but the start. A hop's end may fall further. A single hop may be undone, so these aren't the activation energies of diffusion. Climbing-image nudged elastic bands (NEBs) ran towards the likeliest neighbouring minima. A saddle was sought at each hump, and any that converged was relaxed down both sides, until saddles, or NEBs with no hump, joined the two ends, or a few rounds had run. The lowest hops found are given, with each sort of end in turn. Rates are from harmonic transition-state theory with quantum modes and no thermal expansion, times Skodje and Truhlar's tunnelling factor for a parabolic barrier. A prefactor is one saddle's rate divided by exp(−barrier/kT), so it includes the zero-point energy, which the barrier leaves out. Every method's rate has r²SCAN's prefactor, in which any other mode within 15 cm⁻¹ of zero counts as 15. The modes are the whole cell's, at the lower cutoff. Structures and charges are r²SCAN's. A way that was still unjoined after a few rounds of NEBs was dropped, unless those put it under every joined hop, in which case more were run. In, Ga and Zn count as bonded to O, F or N within 2.65, 2.35 and 2.5 Å, and to Cl within 0.35 more. Two anions are bonded within 2.1 Å, or 2.3 with Cl. A metal's count of O leaves out an added O₂. Its bond to O is broken or made if it passes that length by 0.15 Å on both sides.", "film's_making": "The film is modelled by 8 cubic, periodic and stoichiometric cells of 174 atoms, with no surface and no hydrogen of their own. A learned potential cooled each from a melt, at 10 K/ps from 1,900 to 700 K, at no pressure. r²SCAN relaxed the cells to zero pressure, though a cube keeps a shear stress of about 1 GPa, and aged them: it put a vacancy (neutral, and +2) or a proton at each O, or a hydride beside each metal atom, relaxed, undid that and relaxed again, and kept any form that was over 0.04 eV lower with no O–O or metal–metal bond. A wider search can still find lower ones. A sputtered or ALD film isn't made so, and its structure may differ.", "known_errors": "At 14 sites of seven such defects in two compositions, r²SCAN's search was repeated with about twice the starts and paths. Two, of F and Cl in an O's place, found lower starts and hadn't ended. Of the others' 14 lowest barriers, eight stayed within 0.05 eV, and six fell, by 3 to 23%, so a lower hop is often missed. Converged again in cells four times as large, in r²SCAN at the lower cutoff, 13 barriers moved by 0.06 eV (root mean square; 4% of their mean), and one of them by about 20%. Another, which moves 26 atoms, didn't converge there. At the same structures, 94 r²SCAN barriers, none of them O₂'s, differed in VASP by 0.05 eV (root mean square; 4% of their mean), and the oxide ion's by 9%. Against the RPA at the same structures, 131 barriers of F, Cl, N₂ and the oxide ion differed by 8% in r²SCAN, 4% in HSE06, 5% in DD-PBE0 and 14% in HISS (root mean squares, over their mean of 1.3 eV). These defects' prefactors weren't tested, and nor was the harmonic approximation.", "lab_check": "We know of no measured barrier or rate that is surely this defect's, so these values are unchecked.", "cell": {"atoms": "Ga60 Zn12 O102", "side_Å": 12.83, "film's_density_g/cm³": 5.2}, "site": "cell 5, site 133 (Ga2Zn), an O that was chosen at random, apart from its cell's others", "charges": [{"charge": "+1", "start": {"it_is": "a chloride ion", "its_anions": [{"atom": "Cl", "its_metals_(and_how_many_O_each_has)": "Ga at 2.31 Å (4 O), Ga at 2.43 Å (4 O), Zn at 2.48 Å (4 O)", "Bader_charge_e": -0.65}]}, "search": "18 relaxations at neighbouring places, 9 NEBs and 3 saddles, some of which may be the same", "hops": [{"hop": "Cl moves to another place", "its_move_Å": 3.43, "its_metals": {"kept": "none", "lost": "Ga2Zn", "gained": "GaZn"}, "from_its_site_at_the_start_and_the_end_Å": [0.3, 3.3], "an_O_ends_within_1_Å_of_where_it_was": false, "saddles_on_the_way": 1, "film's_change": {"furthest_move": "Cl by 3.43 Å", "move_over_0.5_Å": "1 Cl, 3 O and 1 Ga", "bonds_broken": "3 Ga–O and 1 Zn–O", "bonds_made": "4 Ga–O and 1 Zn–O"}, "saddle": {"its_unstable_mode_moves_most": "Cl", "its_anions": [{"atom": "Cl", "its_metals_(and_how_many_O_each_has)": "Ga at 2.35 Å (4 O), Ga at 2.39 Å (4 O), Zn at 2.72 Å (4 O)", "Bader_charge_e": -0.68}], "atoms_within_3.5_Å_of_the_moving_Cl_xyz": "Cl 0.00 0.00 0.00; Ga -1.97 -1.04 0.75; Ga 0.87 1.56 -1.59; O 2.41 0.88 -0.88; O -0.68 -2.21 1.42; Zn 1.19 -1.82 1.64; O 0.25 2.81 -0.35; Ga 0.87 2.55 1.38; O -2.67 -1.15 -0.94; O -2.31 0.37 2.04; Ga 3.14 -0.71 -0.56; O -0.63 1.23 -3.02; O 0.65 1.53 2.94; O 2.59 -2.17 0.40", "imaginary_wavenumber_cm⁻¹": 72}, "end": {"it_is": "a chloride ion", "its_anions": [{"atom": "Cl", "its_metals_(and_how_many_O_each_has)": "Ga at 2.24 Å (3 O), Zn at 2.50 Å (4 O)", "Bader_charge_e": -0.62}]}, "end_over_the_start_eV": {"r²SCAN": -0.91, "HSE06": -0.81, "DD-PBE0": -0.75, "HISS": -0.69, "HSE06, relaxed": -0.81}, "barrier_eV": {"r²SCAN": 1.56, "HSE06": 1.62, "DD-PBE0": 1.67, "HISS": 1.73, "HSE06, relaxed": 1.62}, "barrier's_range_across_methods": {"eV": 0.17, "percent_of_their_mean": 10}, "zero-point_change_eV": -0.03, "rates": {"100 °C": {"prefactor_THz": 110.0, "log10_of_the_rate_per_second": {"r²SCAN": -7.1, "HSE06": -7.8, "DD-PBE0": -8.6, "HISS": -9.4, "HSE06, relaxed": -7.9}, "range_in_decades": 2.3}, "250 °C": {"prefactor_THz": 110.0, "log10_of_the_rate_per_second": {"r²SCAN": -1.0, "HSE06": -1.6, "DD-PBE0": -2.1, "HISS": -2.7, "HSE06, relaxed": -1.6}, "range_in_decades": 1.6}, "400 °C": {"prefactor_THz": 100.0, "log10_of_the_rate_per_second": {"r²SCAN": 2.3, "HSE06": 1.9, "DD-PBE0": 1.5, "HISS": 1.0, "HSE06, relaxed": 1.8}, "range_in_decades": 1.3}}}], "notes": ["r²SCAN's search also met a minimum 0.91 eV under the start, with the defect 3.4 Å away and 6 of the atoms moved by over 0.5 Å."]}], "note_on_the_runs": "A run of rough relaxations has up to four, with the time of all and the steps of the longest.", "run_times": ["rough r²SCAN relaxations of a search, in our DFT code, 5 runs (174 atoms): 309 to 1,308 s each on 4 vCPUs (AMD EPYC, AMD EPYC 9755, Intel Xeon).", "rough r²SCAN bands, with their saddles and descents, in our DFT code, 9 runs (174 atoms): 215 to 1,894 s each on 4 vCPUs (AMD EPYC, AMD EPYC 9755, Intel Xeon).", "r²SCAN saddle search and single point, in our DFT code (174 atoms): 283 s on 8 vCPUs (AMD EPYC 9755).", "single points in HSE06, DD-PBE0, HISS, with the search for lower states, in our DFT code, 2 runs (174 atoms): 40 to 41 s each on one H100.", "HSE06 saddle search and single point, in our DFT code (174 atoms): 29 s on one H100.", "r²SCAN relaxation and single point, in our DFT code (174 atoms): 295 s on 8 vCPUs (AMD EPYC 9755).", "HSE06 relaxation and single point, in our DFT code (174 atoms): 27 s on one H100.", "the whole cell's rough r²SCAN force constants, by finite differences, in our DFT code, 2 runs (174 atoms): 204 to 208 s each on one H100."]}